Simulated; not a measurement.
{"material": "P6₃/mmc RhTe(10-10) on Pbam PbZrO₃(001)", "family": "metals on semiconductors and insulators", "design": {"substrate": "PbZrO3", "film": "RhTe", "fit": 1}, "method": "One abrupt interface between two stoichiometric slabs in vacuum, at 0 K, with the film strained to the substrate. Indices are on the axes of each space group's standard setting. Each crystal was relaxed beforehand in r²SCAN+rVV10 in VASP. The learned potential PET-MAD ranked its faces and endings, and with D3 chose the arrangement, and but for magnetic metals and some other magnets set the film's thinning and inner displacements and each slab's far face, which DFT holds as they are. r²SCAN+rVV10 in our DFT code (PAW, 480 eV, dipole correction) relaxed up to 6 Å on each side of the interface, and the same atoms of each slab alone, for up to three pairs of endings. The values are those of the pair with the highest work of separation less the cost of its two cuts, which is the potential's less what the bare slabs gain in DFT. Band edges are those of the unstrained bulk crystals in HSE06, plus any spin–orbit shift from r²SCAN in VASP, lined up by the atoms' potentials in each slab's middle, and followed to the interface along any field there.", "check_against_measurements": {"summary": "The barriers were compared with published measurements on 249 pairs, whatever face was measured and with a pair's two barriers related by its measured gap, and were 0.45 eV off for electrons and 0.53 for holes (root mean square), with the largest misses on wide gaps. Their differences between two substrates under one metal beat predicting none, though for electrons only narrowly without the gaps of over 5 eV, but those between two metals on one substrate didn't: they were 0.44 eV off against 0.38, though 70% of those measured at 0.2 eV or more had the right sign. The works were compared with those of 62 pairs, mostly from liquid drops on ceramics or glass and then raised by 28% (the median by which the solid metals' calculated surface energies exceed their liquids' measured surface tensions), and were 0.76 J/m² too high on average, most of all on nitrides, SiC and diamond, and their differences were worse than predicting none (1.04 against 0.54 J/m²). The dipole is unchecked. Where two metals' barriers were calculated to differ by 0.65 eV or more, the measured difference was typically a third of that, so a ranking of metals is the calculation's, and may not hold in real contacts. The 25 electron barriers that were calculated at 0.6 eV or less, with 1.5 eV or more for holes, were 0.5 eV too low on average. About a fifth of the library was added after this comparison: most of its magnets, ordered alloys and semimetals, every crystal of over 24 atoms, and those with Pr, Nd or a noble gas. Eleven electron barriers with those metals, seven of them Cr's, were then 0.77 eV off, or 0.43 without Cr on BN, which was 2.2 eV too low. Three more were stopped unfinished.", "properties": {"electron barrier": {"bar": "missed, with an error in a change of substrate of 0.63 eV, against a bar of 0.40 and 1.31 for predicting no change", "least_change_taken_as_resolved": "0.65 eV"}, "hole barrier": {"bar": "missed, with an error in a change of substrate of 0.80 eV, against a bar of 0.40 and 1.71 for predicting no change", "least_change_taken_as_resolved": "0.8 eV"}}, "failed": {"a barrier's change between two metals on one substrate": "an error of 0.44 eV, against a bar of 0.40 and 0.38 for predicting no change", "work of separation": "an error in a change of 1.04 J/m², against a bar of 0.45 and 0.54 for predicting no change"}}, "known_limit": "Against measurements of liquid metals on crystals with a gap, this method's works of separation did worse than predicting no change. They are those of ideal, clean faces, and can be many times the measured ones, above all on diamond, SiC and nitrides.", "warnings": ["Only those faces of PbZrO₃ that have small cells were tried, so it may have one of lower energy.", "Nothing tests how far the two crystals would react in time, or whether this interface could be grown. Other faces, endings or oxygen contents can give very different values."], "substrate": {"formula": "PbZrO3", "space_group": "Pbam", "lattice_lengths_A": [5.88, 11.804, 8.193], "face": "(001)", "cells_in_the_ending": 1, "outer_planes_before_relaxing": "Zr₄O₄, O₄ at 0.5 Å, Pb₄O₄ at 2.3 Å", "on_the_relaxed_bare_face": "each element's outermost atom lies at a depth of 0.0 Å for O, 0.4 Å for Zr and 2.0 Å for Pb", "hse06_gap_eV": 3.53, "r2scan_rvv10_gap_without_spin_orbit_coupling_eV": 3.12, "spin_orbit_coupling_included": true, "bare_ionisation_energy_eV": 5.77, "bare_electron_affinity_eV": 2.23}, "film": {"formula": "RhTe", "space_group": "P6_3/mmc", "lattice_lengths_A": [4.006, 4.006, 5.693], "face": "(10-10)", "cells_in_the_ending": 1, "outer_planes_before_relaxing": "Te, Rh₂ at 1.2 Å, Te at 2.3 Å", "on_the_relaxed_bare_face": "each element's outermost atom lies at a depth of 0.0 Å for Te and 1.2 Å for Rh", "note": "The lattice lengths are the unstrained crystal's, and the bare levels the strained film's.", "bare_work_function_eV": 4.81}, "fit": "3 cells of RhTe(10-10) on 1 of PbZrO₃(001), with [0001] along [100], in 69.4 Å² and 168 atoms; the film is strained by +3.3% and −1.8% in the plane and −0.5% along its normal", "values": {"electron_barrier_eV": 2.28, "hole_barrier_eV": 1.25, "work_of_separation_J_per_m2": 0.41, "shortest_distance_across_A": 3.01, "interface_dipole_eV": 0.29}, "standard_errors": {"electron_barrier_eV": 0.01, "hole_barrier_eV": 0.01, "interface_dipole_eV": 0.01}, "definitions": {"electron_barrier_eV": "The substrate's conduction edge less the Fermi level.", "hole_barrier_eV": "The Fermi level less the substrate's valence edge.", "work_of_separation_J_per_m2": "The energy to part the interface into two relaxed slabs, with the film still strained.", "shortest_distance_across_A": "The shortest distance between an atom of the substrate and one of the film.", "interface_dipole_eV": "How far joining raises the film's levels against the substrate's, from where a common vacuum level puts them.", "standard_errors": "Rough allowances for tied endings, a field in a slab, charge in r²SCAN's bands or a semimetal's gap on the k-mesh. They aren't statistical, and leave out the method's own error."}, "search": ["the learned potential PET-MAD, with D3's dispersion, relaxed 30 placings of 3 pairs of endings, and has a work of separation of 0.45 J/m² for this one", "PbZrO₃ ends, before relaxing and in one cell of its face, in Zr₄O₄, O₄ at 0.5 Å, Pb₄O₄ at 2.3 Å", "RhTe ends, before relaxing and in one cell of its face, in Te, Rh₂ at 1.2 Å, Te at 2.3 Å"], "other_endings": ["in the same DFT with PbZrO₃ ending in O₄, Zr₄O₄ at 0.5 Å, Pb₄O₄ at 2.4 Å, which ranks 0.00 J/m² behind: electron barrier 2.26 eV, hole barrier 1.28 eV, dipole +0.27 eV and work of separation 0.40 J/m², with a bare ionisation energy of 5.81 eV for PbZrO₃ and Te–O nearest across (its joined cell's furthest atom, of Pb, moved 0.26 Å)", "in the same DFT with PbZrO₃ ending in Pb₄O₄, Zr₄O₄ at 1.9 Å, O₄ at 2.3 Å, which ranks 0.10 J/m² behind: electron barrier 2.72 eV, hole barrier 0.81 eV, dipole +0.25 eV and work of separation 0.31 J/m², with a bare ionisation energy of 5.37 eV for PbZrO₃ and Te–Pb nearest across (its joined cell's furthest atom, of Pb, moved 0.23 Å)", "another pair of endings ties with the first, in this ranking or in the potential's alone, so its values could have come first"], "bonding": "shortest distance across 3.01 Å (Te–O, the film's atom first); contacts within 1.17 times their covalent radii and 0.7 Å of both atoms' shortest: Te–Zr 4.3 per nm² at 3.21–3.60 Å", "structure": {"cell_A": [[5.88, 0.0, 0.0], [0.0, 11.804, 0.0], [0.0, 0.0, 51.2]], "symbols": "Pb Pb Pb Pb O O O O O O O O Zr Zr Zr Zr O O O O Pb Pb Pb Pb O O O O O O O O Zr Zr Zr Zr O O O O Pb Pb Pb Pb O O O O O O O O Zr Zr Zr Zr O O O O Pb Pb Pb Pb O O O O O O O O Zr Zr Zr Zr O O O O Pb Pb Pb Pb O O O O O O O O Zr Zr Zr Zr O O O O Pb Pb Pb Pb O O O O O O O O Zr Zr Zr Zr O O O O Te Rh Rh Te Te Rh Rh Te Te Rh Rh Te Te Rh Rh Te Te Rh Rh Te Te Rh Rh Te Te Rh Rh Te Te Rh Rh Te Te Rh Rh Te Te Rh Rh Te Te Rh Rh Te Te Rh Rh Te", "substrate_atoms": 120, "positions_from_the_learned_potential_A": [[1.12, 1.36, 6.62], [4.75, 10.45, 6.63], [4.07, 4.54, 6.63], [1.8, 7.26, 6.63], [1.06, 10.87, 6.76], [4.81, 0.95, 6.76], [4.0, 6.84, 6.76], [1.88, 4.95, 6.76], [0.33, 2.7, 8.44], [5.56, 9.1, 8.43], [2.61, 8.61, 8.44], [3.27, 3.2, 8.44], [1.44, 4.42, 8.72], [4.43, 7.38, 8.72], [1.5, 10.32, 8.72], [4.38, 1.48, 8.72], [5.88, 5.9, 8.79], [2.94, 11.8, 8.79], [5.88, 11.8, 9.26], [2.94, 5.9, 9.26], [1.17, 1.44, 10.8], [4.7, 10.37, 10.8], [4.11, 4.47, 10.8], [1.76, 7.35, 10.8], [1.34, 9.96, 10.79], [4.55, 1.85, 10.79], [4.27, 7.75, 10.78], [1.61, 4.05, 10.79], [0.0, 0.0, 12.45], [2.94, 5.9, 12.45], [0.0, 5.9, 12.66], [2.94, 0.0, 12.66], [4.46, 7.37, 12.84], [1.42, 4.43, 12.84], [4.36, 1.47, 12.84], [1.52, 10.34, 12.84], [5.7, 8.99, 13.1], [0.18, 2.82, 13.1], [3.12, 3.09, 13.1], [2.76, 8.72, 13.1], [1.23, 1.52, 14.89], [4.65, 10.28, 14.89], [4.17, 4.38, 14.89], [1.71, 7.42, 14.89], [1.18, 10.69, 14.89], [4.7, 1.11, 14.89], [4.12, 7.01, 14.89], [1.76, 4.79, 14.89], [0.18, 2.82, 16.67], [5.7, 8.99, 16.67], [2.76, 8.72, 16.67], [3.12, 3.09, 16.67], [1.42, 4.43, 16.94], [4.46, 7.37, 16.94], [1.52, 10.34, 16.94], [4.36, 1.47, 16.94], [0.0, 5.9, 17.12], [2.94, 0.0, 17.12], [0.0, 0.0, 17.33], [2.94, 5.9, 17.33], [1.19, 1.45, 18.98], [4.69, 10.35, 18.98], [4.13, 4.45, 18.98], [1.75, 7.35, 18.98], [1.32, 9.95, 18.98], [4.56, 1.86, 18.98], [4.26, 7.76, 18.98], [1.62, 4.04, 18.98], [0.0, 0.0, 20.64], [2.94, 5.9, 20.64], [0.0, 5.9, 20.85], [2.94, 0.0, 20.85], [4.46, 7.37, 21.03], [1.42, 4.43, 21.03], [4.36, 1.47, 21.03], [1.52, 10.34, 21.03], [5.7, 8.99, 21.3], [0.18, 2.82, 21.3], [3.12, 3.09, 21.3], [2.76, 8.72, 21.3], [1.23, 1.52, 23.08], [4.65, 10.28, 23.08], [4.17, 4.38, 23.08], [1.71, 7.42, 23.08], [1.18, 10.69, 23.08], [4.7, 1.11, 23.08], [4.12, 7.01, 23.08], [1.76, 4.79, 23.08], [0.2, 2.8, 24.89], [5.75, 8.94, 24.83], [2.82, 8.76, 24.79], [3.13, 3.09, 24.84], [1.42, 4.45, 25.12], [4.43, 7.39, 25.13], [1.51, 10.31, 25.12], [4.35, 1.45, 25.13], [5.84, 5.85, 25.26], [2.89, 0.04, 25.2], [5.87, 11.79, 25.57], [2.96, 5.87, 25.51], [1.22, 1.33, 27.18], [4.57, 10.41, 27.44], [4.17, 4.59, 27.14], [1.58, 7.3, 27.58], [1.61, 10.09, 27.18], [4.38, 1.79, 27.2], [4.41, 7.58, 27.2], [1.6, 4.11, 27.2], [0.05, 0.0, 28.79], [3.0, 5.85, 28.93], [0.12, 5.97, 29.11], [3.04, 11.73, 29.13], [4.46, 7.39, 29.17], [1.44, 4.28, 29.15], [4.33, 1.59, 29.17], [1.56, 10.3, 29.13], [5.8, 8.99, 29.14], [0.06, 2.85, 29.33], [2.97, 2.99, 29.57], [2.82, 8.69, 29.35], [2.25, 2.34, 44.58], [0.85, 4.3, 43.34], [3.64, 4.31, 43.34], [5.19, 6.28, 42.4], [2.25, 4.31, 41.14], [0.77, 6.28, 40.07], [3.72, 6.28, 40.07], [5.19, 4.31, 38.88], [2.25, 2.35, 37.75], [0.77, 4.3, 36.59], [3.71, 4.31, 36.59], [5.18, 6.28, 35.54], [2.23, 4.29, 34.27], [0.7, 2.35, 33.31], [3.77, 2.35, 33.3], [5.18, 4.34, 32.1], [2.25, 6.28, 44.58], [0.85, 8.24, 43.34], [3.64, 8.25, 43.34], [5.19, 10.21, 42.4], [2.25, 8.24, 41.14], [0.77, 10.21, 40.07], [3.72, 10.21, 40.07], [5.19, 8.25, 38.88], [2.25, 6.28, 37.75], [0.78, 8.25, 36.58], [3.72, 8.27, 36.58], [5.21, 10.22, 35.47], [2.25, 8.27, 34.24], [0.71, 6.27, 33.34], [3.77, 6.26, 33.35], [5.16, 8.19, 32.13], [2.25, 10.21, 44.58], [0.85, 0.37, 43.34], [3.64, 0.38, 43.34], [5.19, 2.34, 42.4], [2.25, 0.38, 41.14], [0.77, 2.34, 40.07], [3.72, 2.34, 40.07], [5.19, 0.38, 38.88], [2.25, 10.22, 37.75], [0.78, 0.38, 36.57], [3.71, 0.36, 36.57], [5.17, 2.34, 35.51], [2.24, 0.37, 34.22], [0.75, 10.22, 33.18], [3.77, 10.22, 33.26], [5.17, 0.41, 32.06]], "relaxed_positions_A": [[1.12, 1.36, 6.62], [4.75, 10.45, 6.63], [4.07, 4.54, 6.63], [1.8, 7.26, 6.63], [1.06, 10.87, 6.76], [4.81, 0.95, 6.76], [4.0, 6.84, 6.76], [1.88, 4.95, 6.76], [0.33, 2.7, 8.44], [5.56, 9.1, 8.43], [2.61, 8.61, 8.44], [3.27, 3.2, 8.44], [1.44, 4.42, 8.72], [4.43, 7.38, 8.72], [1.5, 10.32, 8.72], [4.38, 1.48, 8.72], [5.88, 5.9, 8.79], [2.94, 11.8, 8.79], [5.88, 11.8, 9.26], [2.94, 5.9, 9.26], [1.17, 1.44, 10.8], [4.7, 10.37, 10.8], [4.11, 4.47, 10.8], [1.76, 7.35, 10.8], [1.34, 9.96, 10.79], [4.55, 1.85, 10.79], [4.27, 7.75, 10.78], [1.61, 4.05, 10.79], [0.0, 0.0, 12.45], [2.94, 5.9, 12.45], [0.0, 5.9, 12.66], [2.94, 0.0, 12.66], [4.46, 7.37, 12.84], [1.42, 4.43, 12.84], [4.36, 1.47, 12.84], [1.52, 10.34, 12.84], [5.7, 8.99, 13.1], [0.18, 2.82, 13.1], [3.12, 3.09, 13.1], [2.76, 8.72, 13.1], [1.23, 1.52, 14.89], [4.65, 10.28, 14.89], [4.17, 4.38, 14.89], [1.71, 7.42, 14.89], [1.18, 10.69, 14.89], [4.7, 1.11, 14.89], [4.12, 7.01, 14.89], [1.76, 4.79, 14.89], [0.18, 2.82, 16.67], [5.7, 8.99, 16.67], [2.76, 8.72, 16.67], [3.12, 3.09, 16.67], [1.42, 4.43, 16.94], [4.46, 7.37, 16.94], [1.52, 10.34, 16.94], [4.36, 1.47, 16.94], [0.0, 5.9, 17.12], [2.94, 0.0, 17.12], [0.0, 0.0, 17.33], [2.94, 5.9, 17.33], [1.19, 1.45, 18.98], [4.69, 10.35, 18.98], [4.13, 4.45, 18.98], [1.75, 7.35, 18.98], [1.32, 9.95, 18.98], [4.56, 1.86, 18.98], [4.26, 7.76, 18.98], [1.62, 4.04, 18.98], [0.0, 0.0, 20.64], [2.94, 5.9, 20.64], [0.0, 5.9, 20.85], [2.94, 0.0, 20.85], [4.46, 7.37, 21.03], [1.42, 4.43, 21.03], [4.36, 1.47, 21.03], [1.52, 10.34, 21.03], [5.7, 8.99, 21.3], [0.18, 2.82, 21.3], [3.12, 3.09, 21.3], [2.76, 8.72, 21.3], [1.23, 1.52, 23.08], [4.65, 10.28, 23.08], [4.17, 4.38, 23.08], [1.71, 7.42, 23.08], [1.18, 10.69, 23.08], [4.7, 1.11, 23.08], [4.12, 7.01, 23.08], [1.76, 4.79, 23.08], [0.21, 2.79, 24.9], [5.76, 8.93, 24.83], [2.82, 8.78, 24.8], [3.15, 3.12, 24.89], [1.41, 4.45, 25.11], [4.42, 7.4, 25.12], [1.5, 10.31, 25.12], [4.35, 1.45, 25.12], [5.78, 5.82, 25.29], [2.85, 0.08, 25.26], [5.85, 11.79, 25.57], [2.9, 5.91, 25.55], [1.24, 1.32, 27.12], [4.56, 10.41, 27.49], [4.19, 4.58, 27.08], [1.57, 7.29, 27.55], [1.56, 10.07, 27.19], [4.43, 1.84, 27.19], [4.41, 7.61, 27.19], [1.53, 4.08, 27.21], [0.06, 0.04, 28.83], [2.98, 5.86, 28.92], [0.11, 5.98, 29.14], [3.05, 11.73, 29.12], [4.44, 7.39, 29.14], [1.44, 4.29, 29.15], [4.33, 1.61, 29.14], [1.55, 10.3, 29.13], [5.75, 9.02, 29.23], [0.01, 2.91, 29.5], [2.95, 2.98, 29.59], [2.8, 8.69, 29.37], [2.29, 2.33, 44.54], [0.89, 4.29, 43.29], [3.68, 4.3, 43.29], [5.23, 6.27, 42.35], [2.29, 4.3, 41.09], [0.81, 6.27, 40.02], [3.76, 6.27, 40.02], [5.23, 4.3, 38.84], [2.29, 2.34, 37.71], [0.81, 4.29, 36.56], [3.76, 4.3, 36.56], [5.23, 6.27, 35.49], [2.29, 4.29, 34.23], [0.77, 2.34, 33.3], [3.82, 2.34, 33.26], [5.22, 4.33, 32.07], [2.29, 6.27, 44.54], [0.89, 8.23, 43.29], [3.68, 8.24, 43.29], [5.23, 10.2, 42.35], [2.29, 8.24, 41.09], [0.81, 10.2, 40.02], [3.76, 10.21, 40.02], [5.23, 8.24, 38.84], [2.29, 6.27, 37.71], [0.82, 8.25, 36.56], [3.76, 8.26, 36.56], [5.24, 10.21, 35.46], [2.3, 8.26, 34.24], [0.78, 6.26, 33.33], [3.82, 6.26, 33.31], [5.26, 8.21, 32.13], [2.29, 10.2, 44.54], [0.89, 0.36, 43.29], [3.68, 0.37, 43.29], [5.23, 2.33, 42.35], [2.29, 0.37, 41.09], [0.81, 2.33, 40.02], [3.76, 2.34, 40.02], [5.23, 0.37, 38.84], [2.29, 10.21, 37.71], [0.82, 0.38, 36.55], [3.76, 0.36, 36.56], [5.22, 2.33, 35.46], [2.3, 0.37, 34.21], [0.81, 10.21, 33.26], [3.82, 10.21, 33.27], [5.26, 0.37, 32.06]], "largest_force_eV_per_A": 0.055}, "run_times": ["structure search with the learned potential PET-MAD and D3 (168 atoms): 385 s on 16 vCPUs (Intel Xeon).", "r²SCAN+rVV10 potentials and edges of a bulk crystal in our DFT code (40 atoms): 16 s on 16 vCPUs (Intel Xeon).", "HSE06 band edges of a bulk crystal in our DFT code (40 atoms): 50 s on 60 vCPUs (AMD EPYC).", "r²SCAN+rVV10 relaxation of a slab in our DFT code, 9 runs (48 to 168 atoms): 85 to 4,165 s each on 16 vCPUs (AMD EPYC, Intel Xeon).", "r²SCAN+rVV10 single point of a slab in our DFT code, 3 runs (168 atoms): 346 to 550 s each on 60 vCPUs (AMD EPYC, Intel Xeon).", "r²SCAN+rVV10 single point of a slab in our DFT code, 4 runs (48 to 120 atoms): 94 to 196 s each on 16 vCPUs (AMD EPYC)."]}